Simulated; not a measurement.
{"material": "P6₃mc ZnS(0001)A [4H polytype] on P6₃/mmc SrAgP(0001)", "family": "junctions of semiconductors and insulators", "design": {"substrate": "SrAgP", "film": "ZnS P6_3mc", "fit": 1}, "method": "One abrupt interface between two stoichiometric slabs in vacuum, at 0 K, with the film strained to the substrate. Indices are on the axes of each space group's standard setting. Each crystal was relaxed beforehand in r²SCAN+rVV10 in VASP. The learned potential PET-MAD ranked its faces and endings, and with D3 chose the arrangement, and but for magnetic metals and some other magnets set the film's thinning and inner displacements and each slab's far face, which DFT holds as they are. r²SCAN+rVV10 in our DFT code (PAW, 480 eV, dipole correction) relaxed up to 6 Å on each side of the interface, and the same atoms of each slab alone, for up to three pairs of endings. The values are those of the pair with the highest work of separation less the cost of its two cuts, which is the potential's less what the bare slabs gain in DFT. Band edges are those of the unstrained bulk crystals in HSE06, plus any spin–orbit shift from r²SCAN in VASP, lined up by the atoms' potentials in each slab's middle, and followed to the interface along any field there.", "check_against_measurements": {"summary": "The valence offsets were compared with published measurements on 103 pairs, whatever face was measured, and the conduction offsets on 40, many of them derived from measured gaps. They were 0.91 and 0.93 eV off (root mean square). Half of the valence offsets were within 0.38 eV, but 19 missed by over 1 eV, and the worst by 3.9 eV. Sorted afterwards, those with a face that is said to be made neutral by a partly filled plane, or with a warning of a field, did no better than predicting no change, and those with a gap of over 6 eV were about 1.2 eV off. The work and the dipole are unchecked. About a fifth of the library was added after this comparison: most of its magnets, ordered alloys and semimetals, every crystal of over 24 atoms, and those with Pr, Nd or a noble gas.", "properties": {"valence offset": {"bar": "missed, with a mean error in a change of 0.92 eV, against a bar of 0.35 and 1.76 for predicting no change", "least_change_taken_as_resolved": "0.95 eV"}, "conduction offset": {"bar": "missed, with a mean error in a change of 0.70 eV, against a bar of 0.35 and 1.42 for predicting no change", "least_change_taken_as_resolved": "0.95 eV"}}}, "warnings": ["Nothing tests how far the two crystals would react in time, or whether this interface could be grown. Other faces, endings or oxygen contents can give very different values."], "caution": "Some of these results are doubtful; see the notes after them.", "substrate": {"formula": "SrAgP", "space_group": "P6_3/mmc", "lattice_lengths_A": [4.394, 4.394, 8.251], "face": "(0001)", "cells_in_the_ending": 2, "outer_planes_before_relaxing": "AgP, Sr₂ at 2.1 Å", "on_the_relaxed_bare_face": "each element's outermost atom lies at a depth of 0.0 Å for Ag, 0.6 Å for P and 2.3 Å for Sr", "hse06_gap_eV": 0.94, "r2scan_rvv10_gap_without_spin_orbit_coupling_eV": 0.6, "spin_orbit_coupling_included": true, "bare_ionisation_energy_eV": 4.56, "bare_electron_affinity_eV": 3.61}, "film": {"formula": "ZnS", "space_group": "P6_3mc", "lattice_lengths_A": [3.796, 3.796, 12.425], "face": "(0001)A", "cells_in_the_ending": 4, "outer_planes_before_relaxing": "S, Zn₄ at 2.3 Å", "on_the_relaxed_bare_face": "each element's outermost atom lies at a depth of 0.0 Å for S and 1.5 Å for Zn", "note": "The lattice lengths are the unstrained crystal's, and the bare levels the strained film's.", "hse06_gap_eV": 3.44, "r2scan_rvv10_gap_without_spin_orbit_coupling_eV": 2.73, "spin_orbit_coupling_included": true, "bare_ionisation_energy_eV": 6.88, "bare_electron_affinity_eV": 3.44}, "fit": "8 cells of ZnS(0001)A on 6 of SrAgP(0001), with [11-20] along [01-10], in 100.3 Å² and 236 atoms; the film is strained by +0.2% and +0.2% in the plane and −0.1% along its normal", "values": {"valence_offset_eV": -2.33, "conduction_offset_eV": 0.17, "work_of_separation_J_per_m2": 1.65, "shortest_distance_across_A": 2.36, "interface_dipole_eV": -0.01, "alignment": "straddling (type I), with the lower conduction edge in SrAgP and the higher valence edge in SrAgP"}, "standard_errors": {"work_of_separation_J_per_m2": 0.01, "valence_offset_eV": 0.02, "conduction_offset_eV": 0.02, "interface_dipole_eV": 0.16}, "definitions": {"valence_offset_eV": "The film's valence edge less the substrate's.", "conduction_offset_eV": "The film's conduction edge less the substrate's.", "work_of_separation_J_per_m2": "The energy to part the interface into two relaxed slabs, with the film still strained.", "shortest_distance_across_A": "The shortest distance between an atom of the substrate and one of the film.", "interface_dipole_eV": "How far joining raises the film's levels against the substrate's, from where a common vacuum level puts them.", "standard_errors": "Rough allowances for tied endings, a field in a slab, charge in r²SCAN's bands or a semimetal's gap on the k-mesh. They aren't statistical, and leave out the method's own error."}, "search": ["the learned potential PET-MAD, with D3's dispersion, relaxed 32 placings of 4 pairs of endings, and has a work of separation of 1.63 J/m² for this one", "SrAgP(0001) is made neutral by a partly filled outer plane, and ends, before relaxing and in 2 cells of its face, in AgP, Sr₂ at 2.1 Å", "ZnS(0001)A is made neutral by a partly filled outer plane, and ends, before relaxing and in 4 cells of its face, in S, Zn₄ at 2.3 Å", "this ZnS is the 4H polytype, with four planes of anions to a repeat"], "other_endings": ["in the same DFT with ZnS ending in another arrangement of the same planes, which ranks 0.03 J/m² behind: valence offset −2.37 eV, conduction offset +0.13 eV, dipole −0.32 eV and work of separation 1.67 J/m², with a bare ionisation energy of 6.61 eV for ZnS and Zn–P nearest across (its joined cell's furthest atom, of S, moved 4.02 Å; less sure, for a rearranged joined cell and a rearranged bare slab)", "in the same DFT with SrAgP ending in Sr, Ag₂P₂ at 2.1 Å and ZnS ending in another arrangement of the same planes, which ranks 0.82 J/m² behind: valence offset −2.84 eV, conduction offset −0.35 eV, dipole +2.30 eV and work of separation 0.76 J/m², with a bare ionisation energy of 1.46 eV for SrAgP, a bare ionisation energy of 6.61 eV for ZnS and S–Sr nearest across (its joined cell's furthest atom, of S, moved 2.20 Å; less sure, for charge in r²SCAN's own bands, states deep in a bare slab's gap, a rearranged joined cell and a rearranged bare slab)", "another pair of endings ties with the first, in this ranking or in the potential's alone, so its values could have come first"], "bonding": "shortest distance across 2.36 Å (Zn–P, the film's atom first); contacts within 1.17 times their covalent radii and 0.7 Å of both atoms' shortest: Zn–P 4.0 per nm² at 2.36–2.68 Å, S–Ag 3.0 per nm² at 2.59–2.89 Å, Zn–Ag 5.0 per nm² at 2.67–2.93 Å, S–Sr 6.0 per nm² at 2.87–3.13 Å", "structure": {"cell_A": [[-6.591, -3.805, 0.0], [6.591, -11.416, 0.0], [0.0, 0.0, 64.0]], "symbols": "Ag P Sr Sr Ag P Ag P Sr Sr Ag P Ag P Sr Sr Ag P Ag P Sr Sr Ag P Ag P Sr Sr Ag P Ag P Sr Sr Ag P Ag P Sr Sr Ag P Ag P Sr Sr Ag P Ag P Sr Sr Ag P Ag P Sr Sr Ag P Ag P Sr Sr Ag P Ag P Sr Sr Ag P Ag P Sr Sr Ag P Ag P Sr Sr Ag P Ag P Sr Sr Ag P Ag P Sr Sr Ag P Ag P Sr Sr Ag P Ag P Sr Sr Ag P S S S Zn Zn Zn Zn S S S S Zn Zn Zn Zn S S S S Zn Zn Zn Zn S S S S Zn Zn Zn Zn S S S S Zn Zn Zn Zn S S S S Zn Zn Zn Zn S S S S Zn Zn Zn Zn S S S S Zn Zn Zn Zn S S S S Zn Zn Zn Zn S S S S Zn Zn Zn Zn S S S S Zn Zn Zn Zn S S S S Zn Zn Zn Zn S S S S Zn Zn Zn Zn S S S S Zn Zn Zn Zn S S S S Zn Zn Zn Zn S S S S Zn Zn Zn Zn S", "substrate_atoms": 108, "positions_from_the_learned_potential_A": [[0.38, -4.85, 7.22], [2.13, -6.38, 7.84], [4.29, -7.67, 9.52], [0.1, -7.55, 9.62], [2.22, -6.33, 11.63], [-0.01, -5.08, 11.68], [-0.01, -10.16, 11.55], [-2.18, -8.87, 11.58], [4.39, -7.61, 13.67], [0.0, -7.61, 13.67], [0.0, -5.07, 15.73], [2.2, -6.34, 15.73], [-2.2, -8.88, 15.73], [0.0, -10.15, 15.73], [4.39, -7.61, 17.8], [0.0, -7.61, 17.8], [2.2, -6.34, 19.86], [0.0, -5.07, 19.86], [0.0, -10.15, 19.86], [-2.2, -8.88, 19.86], [4.39, -7.61, 21.92], [0.0, -7.61, 21.92], [0.0, -5.07, 23.98], [2.2, -6.34, 23.98], [-2.2, -8.88, 23.98], [0.0, -10.15, 23.98], [4.39, -7.61, 26.05], [0.0, -7.61, 26.05], [2.18, -6.33, 28.07], [-0.02, -5.08, 28.1], [-0.0, -10.11, 28.1], [-2.21, -8.88, 28.02], [-2.2, -11.37, 30.07], [0.05, -7.6, 30.26], [-2.21, -8.87, 32.15], [-0.07, -10.16, 31.8], [-1.81, -1.05, 7.22], [-0.06, -2.57, 7.84], [2.1, -3.86, 9.52], [-2.1, -3.75, 9.62], [0.03, -2.52, 11.63], [4.38, -12.69, 11.68], [-2.21, -6.35, 11.55], [-4.38, -5.06, 11.58], [2.2, -3.81, 13.67], [-2.2, -3.81, 13.67], [-2.2, -1.27, 15.73], [0.0, -2.54, 15.73], [-4.39, -5.07, 15.73], [-2.2, -6.34, 15.73], [2.2, -3.81, 17.8], [-2.2, -3.81, 17.8], [0.0, -2.54, 19.86], [-2.2, -1.27, 19.86], [-2.2, -6.34, 19.86], [-4.39, -5.07, 19.86], [2.2, -3.81, 21.92], [-2.2, -3.81, 21.92], [-2.2, -1.27, 23.98], [0.0, -2.54, 23.98], [-4.39, -5.07, 23.98], [-2.2, -6.34, 23.98], [2.2, -3.81, 26.05], [-2.2, -3.81, 26.05], [0.01, -2.56, 28.09], [4.41, -12.67, 28.06], [-2.21, -6.36, 28.2], [-4.4, -5.09, 28.04], [2.09, -3.87, 30.27], [-2.14, -3.78, 30.28], [-4.34, -5.14, 32.14], [-2.21, -6.41, 32.0], [2.58, -8.66, 7.22], [4.33, -10.18, 7.84], [-0.1, -0.06, 9.52], [2.29, -11.36, 9.62], [4.42, -10.13, 11.63], [2.19, -8.88, 11.68], [-4.41, -2.55, 11.55], [0.02, -12.67, 11.58], [0.0, 0.0, 13.67], [2.2, -11.42, 13.67], [2.2, -8.88, 15.73], [4.39, -10.15, 15.73], [0.0, -12.68, 15.73], [2.2, -13.95, 15.73], [0.0, 0.0, 17.8], [2.2, -11.42, 17.8], [4.39, -10.15, 19.86], [2.2, -8.88, 19.86], [2.2, -13.95, 19.86], [0.0, -12.68, 19.86], [0.0, 0.0, 21.92], [2.2, -11.42, 21.92], [2.2, -8.88, 23.98], [4.39, -10.15, 23.98], [0.0, -12.68, 23.98], [2.2, -13.95, 23.98], [0.0, 0.0, 26.05], [2.2, -11.42, 26.05], [4.41, -10.14, 28.13], [2.21, -8.88, 28.06], [-4.35, -2.56, 28.09], [0.02, -12.67, 28.04], [-6.53, -3.8, 30.08], [2.18, -11.45, 30.05], [0.39, -12.49, 32.25], [-4.4, -2.62, 31.86], [2.77, -11.21, 56.78], [-3.81, -3.67, 56.78], [-0.58, -13.15, 56.78], [0.78, -4.03, 55.85], [0.78, -14.67, 55.85], [3.85, -9.34, 55.91], [3.41, -13.15, 55.85], [0.55, -3.63, 53.59], [-6.04, -3.66, 53.59], [3.86, -9.35, 53.56], [-2.72, -1.74, 53.59], [-4.91, -5.55, 52.81], [1.66, -13.16, 52.8], [-1.64, -3.66, 52.81], [4.95, -11.24, 52.81], [-4.93, -5.55, 50.48], [1.66, -13.16, 50.48], [-1.63, -3.65, 50.48], [4.96, -11.26, 50.48], [0.57, -3.65, 49.7], [-6.03, -3.65, 49.7], [3.86, -9.36, 49.7], [-2.73, -1.75, 49.7], [0.56, -3.64, 47.38], [-6.03, -3.64, 47.38], [3.86, -9.35, 47.38], [-2.73, -1.74, 47.38], [2.76, -11.25, 46.61], [-3.83, -3.64, 46.61], [-0.53, -13.15, 46.61], [-0.53, -1.74, 46.61], [2.76, -11.25, 44.27], [-3.83, -3.64, 44.27], [-0.53, -13.15, 44.27], [-0.53, -1.73, 44.27], [0.56, -3.64, 43.5], [-6.03, -3.64, 43.5], [3.86, -9.35, 43.5], [-2.73, -1.73, 43.5], [0.56, -3.65, 41.17], [-6.03, -3.65, 41.17], [3.86, -9.35, 41.17], [-2.73, -1.74, 41.17], [-4.93, -5.55, 40.4], [1.66, -13.16, 40.4], [-1.63, -3.65, 40.4], [4.96, -11.26, 40.4], [-4.97, -5.62, 38.07], [1.7, -13.21, 38.07], [-1.56, -3.63, 38.07], [4.92, -11.19, 38.05], [0.6, -3.71, 37.12], [-6.04, -3.71, 37.35], [3.82, -9.29, 37.28], [-2.67, -1.75, 37.34], [0.65, -3.85, 34.77], [-6.09, -3.75, 35.02], [3.74, -9.18, 34.84], [-2.59, -1.7, 34.99], [2.8, -11.24, 34.72], [-3.94, -3.35, 34.1], [-0.6, -13.23, 34.67], [-0.42, -1.93, 34.03], [-0.12, -2.32, 31.74], [-3.82, -7.41, 56.78], [2.78, -7.48, 56.78], [-0.58, -5.54, 56.78], [0.78, -11.64, 55.85], [0.78, -7.06, 55.85], [-2.74, -5.54, 55.91], [-3.18, -9.34, 55.85], [0.55, -11.24, 53.59], [0.55, -7.46, 53.59], [-2.73, -5.55, 53.56], [-2.72, -9.35, 53.59], [1.68, -9.35, 52.81], [1.66, -5.55, 52.8], [-1.64, -11.27, 52.81], [-1.65, -7.43, 52.81], [1.66, -9.36, 50.48], [1.66, -5.55, 50.48], [-1.63, -11.26, 50.48], [-1.63, -7.46, 50.48], [0.57, -11.26, 49.7], [0.57, -7.46, 49.7], [-2.73, -5.55, 49.7], [-2.73, -9.36, 49.7], [0.56, -11.25, 47.38], [0.56, -7.45, 47.38], [-2.73, -5.54, 47.38], [-2.73, -9.35, 47.38], [-3.83, -7.44, 46.61], [2.76, -7.44, 46.61], [-0.53, -5.54, 46.61], [-0.53, -9.35, 46.61], [-3.83, -7.44, 44.27], [2.76, -7.44, 44.27], [-0.53, -5.54, 44.27], [-0.53, -9.34, 44.27], [0.56, -11.25, 43.5], [0.56, -7.44, 43.5], [-2.73, -5.54, 43.5], [-2.73, -9.35, 43.5], [0.56, -11.26, 41.17], [0.56, -7.45, 41.17], [-2.73, -5.55, 41.17], [-2.73, -9.35, 41.17], [1.66, -9.35, 40.4], [1.66, -5.55, 40.4], [-1.63, -11.26, 40.4], [-1.63, -7.45, 40.4], [1.64, -9.31, 38.06], [1.67, -5.57, 38.04], [-1.65, -11.24, 38.07], [-1.64, -7.41, 38.06], [0.58, -11.28, 37.48], [0.52, -7.42, 37.23], [-2.77, -5.48, 37.38], [-2.73, -9.31, 37.3], [0.58, -11.31, 35.15], [0.47, -7.43, 34.89], [-2.85, -5.28, 35.09], [-2.63, -9.28, 34.97], [-3.62, -7.26, 34.12], [2.58, -7.09, 34.01], [-0.83, -5.67, 33.92], [-0.36, -9.43, 34.04], [2.28, -6.52, 31.77]], "relaxed_positions_A": [[0.38, -4.85, 7.22], [2.13, -6.38, 7.84], [4.29, -7.67, 9.52], [0.1, -7.55, 9.62], [2.22, -6.33, 11.63], [-0.01, -5.08, 11.68], [-0.01, -10.16, 11.55], [-2.18, -8.87, 11.58], [4.39, -7.61, 13.67], [0.0, -7.61, 13.67], [0.0, -5.07, 15.73], [2.2, -6.34, 15.73], [-2.2, -8.88, 15.73], [0.0, -10.15, 15.73], [4.39, -7.61, 17.8], [0.0, -7.61, 17.8], [2.2, -6.34, 19.86], [0.0, -5.07, 19.86], [0.0, -10.15, 19.86], [-2.2, -8.88, 19.86], [4.39, -7.61, 21.92], [0.0, -7.61, 21.92], [0.0, -5.07, 23.98], [2.2, -6.34, 23.98], [-2.2, -8.88, 23.98], [0.0, -10.15, 23.98], [4.39, -7.61, 26.05], [0.0, -7.61, 26.05], [2.18, -6.34, 28.09], [-0.01, -5.08, 28.13], [-0.0, -10.12, 28.11], [-2.21, -8.88, 28.04], [-2.2, -11.35, 30.09], [0.05, -7.59, 30.25], [-2.21, -8.85, 32.18], [-0.06, -10.16, 31.85], [-1.81, -1.05, 7.22], [-0.06, -2.57, 7.84], [2.1, -3.86, 9.52], [-2.1, -3.75, 9.62], [0.03, -2.52, 11.63], [4.38, -12.69, 11.68], [-2.21, -6.35, 11.55], [-4.38, -5.06, 11.58], [2.2, -3.81, 13.67], [-2.2, -3.81, 13.67], [-2.2, -1.27, 15.73], [0.0, -2.54, 15.73], [-4.39, -5.07, 15.73], [-2.2, -6.34, 15.73], [2.2, -3.81, 17.8], [-2.2, -3.81, 17.8], [0.0, -2.54, 19.86], [-2.2, -1.27, 19.86], [-2.2, -6.34, 19.86], [-4.39, -5.07, 19.86], [2.2, -3.81, 21.92], [-2.2, -3.81, 21.92], [-2.2, -1.27, 23.98], [0.0, -2.54, 23.98], [-4.39, -5.07, 23.98], [-2.2, -6.34, 23.98], [2.2, -3.81, 26.05], [-2.2, -3.81, 26.05], [-0.01, -2.56, 28.1], [4.4, -12.67, 28.1], [-2.22, -6.36, 28.19], [-4.4, -5.09, 28.07], [2.1, -3.86, 30.26], [-2.15, -3.78, 30.27], [-4.35, -5.16, 32.22], [-2.19, -6.39, 32.05], [2.58, -8.66, 7.22], [4.33, -10.18, 7.84], [-0.1, -0.06, 9.52], [2.29, -11.36, 9.62], [4.42, -10.13, 11.63], [2.19, -8.88, 11.68], [-4.41, -2.55, 11.55], [0.02, -12.67, 11.58], [0.0, 0.0, 13.67], [2.2, -11.42, 13.67], [2.2, -8.88, 15.73], [4.39, -10.15, 15.73], [0.0, -12.68, 15.73], [2.2, -13.95, 15.73], [0.0, 0.0, 17.8], [2.2, -11.42, 17.8], [4.39, -10.15, 19.86], [2.2, -8.88, 19.86], [2.2, -13.95, 19.86], [0.0, -12.68, 19.86], [0.0, 0.0, 21.92], [2.2, -11.42, 21.92], [2.2, -8.88, 23.98], [4.39, -10.15, 23.98], [0.0, -12.68, 23.98], [2.2, -13.95, 23.98], [0.0, 0.0, 26.05], [2.2, -11.42, 26.05], [4.41, -10.14, 28.13], [2.22, -8.89, 28.1], [-4.36, -2.56, 28.09], [0.01, -12.68, 28.09], [-6.52, -3.81, 30.08], [2.17, -11.45, 30.06], [0.36, -12.49, 32.29], [-4.43, -2.62, 31.93], [2.77, -11.21, 56.83], [-3.82, -3.66, 56.83], [-0.58, -13.15, 56.83], [0.78, -4.02, 55.9], [0.78, -14.66, 55.9], [3.85, -9.34, 55.96], [3.41, -13.14, 55.9], [0.55, -3.62, 53.64], [-6.04, -3.65, 53.64], [3.85, -9.35, 53.61], [-2.72, -1.74, 53.64], [-4.91, -5.54, 52.86], [1.66, -13.15, 52.85], [-1.65, -3.66, 52.86], [4.94, -11.23, 52.86], [-4.93, -5.55, 50.52], [1.66, -13.16, 50.52], [-1.63, -3.64, 50.52], [4.96, -11.25, 50.52], [0.56, -3.64, 49.75], [-6.03, -3.64, 49.75], [3.86, -9.35, 49.75], [-2.73, -1.74, 49.75], [0.56, -3.63, 47.43], [-6.03, -3.63, 47.43], [3.86, -9.34, 47.43], [-2.73, -1.73, 47.43], [2.76, -11.24, 46.65], [-3.83, -3.63, 46.65], [-0.54, -13.15, 46.65], [-0.54, -1.73, 46.65], [2.76, -11.24, 44.32], [-3.83, -3.63, 44.32], [-0.54, -13.14, 44.32], [-0.54, -1.73, 44.32], [0.56, -3.63, 43.55], [-6.03, -3.63, 43.55], [3.86, -9.34, 43.55], [-2.73, -1.73, 43.55], [0.56, -3.64, 41.22], [-6.03, -3.64, 41.22], [3.86, -9.35, 41.22], [-2.73, -1.74, 41.22], [-4.93, -5.54, 40.45], [1.66, -13.15, 40.45], [-1.64, -3.64, 40.45], [4.96, -11.25, 40.45], [-4.98, -5.61, 38.13], [1.7, -13.21, 38.13], [-1.56, -3.62, 38.13], [4.92, -11.19, 38.11], [0.6, -3.71, 37.17], [-6.04, -3.7, 37.39], [3.81, -9.28, 37.29], [-2.67, -1.75, 37.38], [0.66, -3.84, 34.83], [-6.09, -3.75, 35.07], [3.74, -9.19, 34.86], [-2.58, -1.69, 35.05], [2.8, -11.25, 34.73], [-3.94, -3.34, 34.15], [-0.59, -13.24, 34.67], [-0.41, -1.92, 34.07], [-0.13, -2.3, 31.8], [-3.82, -7.4, 56.83], [2.77, -7.47, 56.83], [-0.58, -5.54, 56.83], [0.78, -11.63, 55.9], [0.78, -7.05, 55.9], [-2.74, -5.53, 55.96], [-3.18, -9.34, 55.9], [0.55, -11.24, 53.64], [0.55, -7.46, 53.64], [-2.74, -5.54, 53.61], [-2.72, -9.35, 53.64], [1.68, -9.35, 52.86], [1.66, -5.54, 52.85], [-1.65, -11.27, 52.86], [-1.65, -7.43, 52.86], [1.66, -9.35, 50.52], [1.66, -5.55, 50.52], [-1.63, -11.25, 50.52], [-1.63, -7.45, 50.52], [0.56, -11.25, 49.75], [0.56, -7.45, 49.75], [-2.73, -5.55, 49.75], [-2.73, -9.35, 49.75], [0.56, -11.24, 47.43], [0.56, -7.44, 47.43], [-2.73, -5.54, 47.43], [-2.73, -9.34, 47.43], [-3.83, -7.44, 46.65], [2.76, -7.44, 46.65], [-0.54, -5.54, 46.65], [-0.54, -9.34, 46.65], [-3.83, -7.44, 44.32], [2.76, -7.44, 44.32], [-0.54, -5.53, 44.32], [-0.54, -9.34, 44.32], [0.56, -11.24, 43.55], [0.56, -7.44, 43.55], [-2.73, -5.53, 43.55], [-2.73, -9.34, 43.55], [0.56, -11.25, 41.22], [0.56, -7.44, 41.22], [-2.73, -5.54, 41.22], [-2.73, -9.35, 41.22], [1.66, -9.35, 40.45], [1.66, -5.54, 40.45], [-1.64, -11.25, 40.45], [-1.64, -7.45, 40.45], [1.64, -9.32, 38.11], [1.67, -5.57, 38.1], [-1.65, -11.23, 38.12], [-1.65, -7.41, 38.12], [0.58, -11.28, 37.51], [0.52, -7.42, 37.27], [-2.77, -5.47, 37.42], [-2.73, -9.3, 37.33], [0.58, -11.32, 35.19], [0.46, -7.44, 34.95], [-2.86, -5.28, 35.15], [-2.64, -9.28, 35.01], [-3.62, -7.25, 34.14], [2.55, -7.07, 34.05], [-0.84, -5.67, 33.97], [-0.36, -9.44, 34.08], [2.29, -6.51, 31.81]], "largest_force_eV_per_A": 0.033}, "notes_on_the_results": {"warnings": ["SrAgP's bare levels, and so the dipole, are those of its partly filled plane, and may be far from a real surface's. So may the line-up, where the crystals hardly bond.", "ZnS's bare levels, and so the dipole, are those of its partly filled plane, and may be far from a real surface's. So may the line-up, where the crystals hardly bond.", "The joined cell has rearranged, moving an atom of S in ZnS by 4.0 Å, and another search could end elsewhere.", "Alone, the slab of ZnS has rearranged, moving an atom of S by 3.9 Å, much as in the joined cell. Its bare levels are that slab's, and the work is measured against it."]}, "run_times": ["structure search with the learned potential PET-MAD and D3 (236 atoms): 458 s on 16 vCPUs (Intel Xeon).", "r²SCAN+rVV10 potentials and edges of a bulk crystal in our DFT code, 2 runs (6 to 8 atoms): 4 to 7 s each on 16 vCPUs (AMD EPYC).", "HSE06 band edges of a bulk crystal in our DFT code, 2 runs (6 to 8 atoms): 20 s each on 16 vCPUs (Intel Xeon).", "r²SCAN+rVV10 relaxation of a slab in our DFT code, 7 runs (108 to 236 atoms): 88 to 1,635 s each on 16 vCPUs (Intel Xeon).", "r²SCAN+rVV10 single point of a slab in our DFT code, 2 runs (236 atoms): 293 to 319 s each on 60 vCPUs (Intel Xeon).", "r²SCAN+rVV10 single point of a slab in our DFT code, 3 runs (108 to 128 atoms): 88 to 132 s each on 16 vCPUs (Intel Xeon).", "r²SCAN+rVV10 single point of a slab in our DFT code (236 atoms): 3,289 s on 60 vCPUs (Intel Xeon).", "r²SCAN+rVV10 single point of a slab in our DFT code (108 atoms): 932 s on 16 vCPUs (Intel Xeon)."]}